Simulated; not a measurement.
{"property": "segregation of a dopant, solute or vacancy to a planar fault", "host": "SiC", "host_structure": "4H", "fault": "quadruple Shockley stacking fault (4,4) on (0 0 0 1)", "guest": "S on a site of C, neutral", "series": ["Guests on sites of C at the quadruple Shockley stacking fault (4,4) on (0 0 0 1) in 4H-SiC"], "definition": "A segregation energy is that of the cell with the guest at a site, less that with it at the reference, 14.2 Å from the fault's middle. A negative one means that the fault binds the guest. The fault's numbers are Zhdanov's, counted towards the Si face. The record is for this charge alone, which needn't be the stable one. The perfect crystal has two unlike sites, and the reference is the lower, which is hexagonal. Far from the fault the cubic one lies 0.097 eV higher in r²SCAN, and that much of such a site's energy isn't the fault's doing.", "method": "r²SCAN in VASP 6.6.1, with plane waves and PAW, in a fixed periodic cell of 288 sites, in which the faults lie 30 Å apart and the guest 10.7 Å from its images. The learned potential PET-MAD, which knows no charge, relaxed 24 starts, with the guest or its neighbours pushed off each site. r²SCAN relaxed every atom, from each ideal site, and from six pushes of the guest or a neighbour, shaken and without symmetry. It took the PAW files C, Si and S, and our own optimiser moved the atoms. Any Bader charges are critic2's, on VASP's grid, and any moments are within the PAW spheres. The plane waves had a cutoff of 500 eV, with Gaussian smearing of 0.01 eV, and energies are taken to zero width. The k-mesh was 2×2×1, shifted off Γ. Each final structure was run with and without spin, unless it had closed shells and a gap of over 0.4 eV, and the lower state kept. HSE06 and PBEsol repeated the main sites as single points on r²SCAN's structures, at 500 and 500 eV. The structures were scaled by 1.001 for PBEsol, which brings the pure host to that functional's own volume. HSE06 began from r²SCAN's spin, at the one k-point (¼, ¼, ¼) and with a coarser grid for the orbitals, and its energies add r²SCAN's change from those to its own mesh and grid. There is no spin–orbit coupling, and no vibration or temperature. Neighbours are listed out to 2.30 Å, or to 1.22 times the nearest one's distance if that is more. The clean fault's and the perfect crystal's values are from smaller cells, with their own meshes and cutoffs.", "known_errors": "No segregation energy has been checked against a measurement. Wider or longer cells moved ten guests' energies by 0.003 eV (3%) on average, and at most by 0.019. A search with about three times the starts, and harder shakes, changed one of 32 cases drawn at random by over 0.01 eV: an interstitial H, by 0.08. None of those guests had a lone pair. Any checks and tests that are quoted were made in another program, our DFT code, on like cells. On 33 cases in semiconductors, the two programs' segregation energies differed on average by 0.005 eV (2%) in r²SCAN and 0.004 (2%) in HSE06, and at most by 0.04 of 1.5 eV.", "doubts": ["Some of these results are doubtful; see the notes after them."], "lowest_site_near_the_fault": {"height_ang": 3.46}, "sites": [{"height_ang": 0.95, "r2SCAN": {"without_the_guest": {"stacking": "hexagonal", "neighbours_ang": "3 Si at 1.883, 1 Si at 1.893"}, "neighbours_ang": "3 Si at 2.191, 1 Si at 2.235", "move_off_the_site_ang": 0.02, "bader_charge_e": -1.6, "gap_on_a_mesh_that_misses_the_band_edges_eV": 0.0}}, {"height_ang": -1.58, "r2SCAN": {"without_the_guest": {"stacking": "cubic", "neighbours_ang": "4 Si at 1.885"}, "neighbours_ang": "3 Si at 2.188, 1 Si at 2.202", "move_off_the_site_ang": 0.02, "bader_charge_e": -1.6, "gap_on_a_mesh_that_misses_the_band_edges_eV": 0.0}}, {"height_ang": 3.46, "r2SCAN": {"without_the_guest": {"stacking": "cubic", "neighbours_ang": "4 Si at 1.884"}, "neighbours_ang": "4 Si at 2.191", "move_off_the_site_ang": 0.01, "bader_charge_e": -1.6, "gap_on_a_mesh_that_misses_the_band_edges_eV": 0.0}}, {"height_ang": -4.09, "r2SCAN": {"without_the_guest": {"stacking": "cubic", "neighbours_ang": "3 Si at 1.883, 1 Si at 1.888"}, "neighbours_ang": "1 Si at 2.200, 1 Si at 2.209, 2 Si at 2.218", "move_off_the_site_ang": 0.02, "bader_charge_e": -1.6, "gap_on_a_mesh_that_misses_the_band_edges_eV": 0.07}}, {"height_ang": 13.52, "r2SCAN": {"without_the_guest": {"stacking": "cubic", "neighbours_ang": "4 Si at 1.885"}, "neighbours_ang": "3 Si at 2.202, 1 Si at 2.206", "move_off_the_site_ang": 0.02, "bader_charge_e": -1.6, "gap_on_a_mesh_that_misses_the_band_edges_eV": 0.0}}, {"height_ang": -14.15, "role": "the reference", "stands_at_eV": 0.0, "r2SCAN": {"without_the_guest": {"stacking": "hexagonal", "neighbours_ang": "3 Si at 1.883, 1 Si at 1.892"}, "neighbours_ang": "3 Si at 2.161, 1 Si at 2.482", "move_off_the_site_ang": 0.07, "bader_charge_e": -1.6, "gap_on_a_mesh_that_misses_the_band_edges_eV": 0.28}}], "relaxation_volume_at_the_reference_from_the_cell's_pressure_r2SCAN_ang3": 11.2, "clean_fault_r2SCAN": {"energy_mJ_per_m2": -4.2, "expansion_along_the_normal_ang": -0.015, "volume_for_each_site_ang3": 10.31}, "perfect_crystal_r2SCAN": {"space_group": "P6_3mc (186)", "unstrained_cell_to_which_the_indices_refer": {"a_ang": 3.076, "b_ang": 3.076, "c_ang": 10.071, "alpha": 90.0, "beta": 90.0, "gamma": 120.0}, "bulk_modulus_at_fixed_shape_and_sites_GPa": 228, "unstrained_gap_on_its_own_denser_mesh_eV": 2.61}, "structures_r2SCAN": {"about": "The atoms are those nearest the guest, in Å from it, with z along the fault's normal.", "cell_ang": [[9.228, -5.328, 0.0], [0.0, 10.655, 0.0], [0.0, 0.0, 30.199]], "at_a_height_of_0.95_ang": ["S 0.000 0.000 0.000", "Si 0.006 2.060 0.746", "Si 1.787 -1.025 0.746", "Si -1.783 -1.029 0.750", "Si 0.009 0.006 -2.235", "C -1.547 -2.691 0.010", "C -3.105 0.007 0.011", "C 1.555 -2.691 0.010", "C -1.553 2.692 0.010", "C 1.562 2.694 0.009", "C 3.114 0.007 0.010", "C -1.558 -0.899 -2.546", "C 1.573 -0.899 -2.545", "C 0.007 1.813 -2.545", "C -1.548 -0.893 2.565", "C 0.005 1.794 2.562", "C 1.556 -0.893 2.562"], "at_the_reference": ["S 0.000 0.000 0.000", "Si -0.001 -0.065 -2.159", "Si 1.747 -1.074 0.683", "Si -1.748 -1.074 0.683", "Si -0.001 2.339 0.830", "C 1.597 2.610 -0.069", "C -1.599 2.610 -0.069", "C 0.000 1.687 2.560", "C -1.556 -0.965 2.512", "C 1.555 -0.966 2.511", "C 3.112 -0.072 -0.034", "C -3.114 -0.072 -0.034", "C -0.001 1.727 -2.595", "C 1.556 -2.754 -0.033", "C -1.557 -2.754 -0.033", "C -1.556 -0.961 -2.589", "C 1.555 -0.961 -2.589"]}, "notes_on_the_results": {"doubts": ["At some sites the cell has almost no gap, so a level is partly filled, and the guest needn't have the cell's charge.", "The lowest form found isn't the same at every site, so a lower one may have been missed at some.", "The guest or a neighbour lies off its site at the reference, and some sites have another form or direction, which feels its images differently. In five such cases, our DFT code's r²SCAN energies in a cell with twice the sites differed by 0.01 to 0.04 eV (2 to 28%) at the main site, and by up to 0.09 eV at others."]}, "run_times": ["r²SCAN relaxation of the perfect crystal, in VASP (8 atoms): 614 s on 16 vCPUs (AMD EPYC).", "r²SCAN relaxation of a fault, with single points of it and of the perfect crystal, in VASP (24 atoms): 314 s on 32 vCPUs (AMD EPYC).", "a search of a guest's sites and forms on the learned potential PET-MAD (288 atoms): 272 s on 16 vCPUs (AMD EPYC).", "r²SCAN runs of the wide cell without a guest, in VASP, 2 runs (288 atoms): 882 to 7,071 s each on 32 vCPUs (AMD EPYC).", "r²SCAN relaxation and single point of a guest at one site, in VASP, 42 runs (288 atoms): 3,950 to 20,215 s each on 32 vCPUs (AMD EPYC, Intel Xeon).", "HSE06 single points on r²SCAN's structures, in VASP, 4 runs (288 atoms): 2,739 to 50,963 s each on 32 vCPUs (AMD EPYC, Intel Xeon).", "PBEsol search for the perfect crystal's volume, in VASP (8 atoms): 41 s on 16 vCPUs (AMD EPYC).", "PBEsol single points on r²SCAN's structures, in VASP, 4 runs (288 atoms): 1,514 to 8,236 s each on 32 vCPUs (AMD EPYC)."]}